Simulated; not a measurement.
{"reaction": "HF + SiH(NH2)3 → H2 + SiF(NH2)3", "site": "SiH(NH2)3 stands for a hydride on nitride. The surface is silicon nitride.", "what": "Exchange. It breaks H–F and Si–H, and makes H–H and Si–F.", "about": "In area-selective deposition, unwanted growth often starts at a few sites or flaws of the surface that should stay bare. This is one first reaction at such a site, of a precursor, a fragment of one, an inhibitor, a co-reactant or a by-product. The second reactant is a small molecule that stands for one site of a surface, and its other groups only cap the bonds that would go on into the solid. It's free in the gas, so it lacks the solid's stiffness, crowding and neighbouring sites, and a cap that bends round and binds can set a value or a trend. Each molecule is taken as a monomer, though some dimerise, as many of Al's do. The entropies and rates are those of two free molecules, so they don't give a chance of sticking to a surface. The reaction was listed by rule, so the same pair may react faster in another way, and its molecules may never have been made. A complex may be held by a cap, and needn't be the lowest. Formulas show which atoms were joined at the start, and no multiple bonds.", "method": {"program": "PySCF 2.15.1, in Gaussian basis sets with density fitting. Elements beyond Kr have scalar-relativistic core potentials, and lighter ones no relativity.", "search": "The learned potential OrbMol-v2 searched each molecule's shapes, conformers and spins. It sought the path from random guesses with the bonds half made, and by drawing the free molecules together, and followed each saddle down on both sides. Isomers of one complex are taken to interconvert freely.", "structures": "The lowest few forms of each molecule and the lowest path's saddles were relaxed in ωB97X-D3(BJ), in def2-TZVP with def2-SVP on C and H. So were that path's intermediates, and the reactants' complex and the deepest one where the potential binds them by over 34 kJ/mol, in one whole spin. That functional also gave the harmonic vibrations (by finite differences), the dipoles, the Mayer bond orders and the Hirshfeld charges, whose free atoms are spherical, spin-restricted Hartree–Fock ones.", "energies": "Single points on those structures in def2-TZVPD, with no counterpoise correction. ωB97M-V is the main method, and each molecule has the spin that is lowest in it. Open shells are unrestricted, and so is a singlet saddle, pair's complex or molecule with a partly filled d shell, where ωB97X-D3(BJ) finds that lower. Those states were tested for stability only in that functional, from which the others start. The d⁰ molecules of Cr, Ru and Os were tested too, unless a doubt says otherwise, but are taken as open shells only where all four functionals prefer that by 8 kJ/mol or more, since exact exchange favours it. Other singlet molecules are restricted and untested. r²SCAN has no exact exchange, and usually puts barriers too low. Spin–orbit coupling is left out, but for the levels of free O, OH and halogen atoms, which are from separate first-order PBE0 runs in our DFT code.", "CCSD(T)": "On restricted Hartree–Fock orbitals with a frozen core, in def2-TZVPP, plus MP2's change on going to def2-QZVPP. It isn't extrapolated to a complete basis. Transition metals' outer s and p shells, and the d shells of Ga to Br and In to I, are correlated in these valence bases with no counterpoise correction, which overbinds their saddles and complexes (by up to 26 kJ/mol, or 39%, in a few tests in MP2).", "thermal_terms": "Ideal gases at 1 bar, of rigid rotors with unscaled harmonic vibrations, each in one conformer. The entropy of modes under about 100 cm⁻¹ is damped by Grimme's formula. All the methods share these terms.", "rates": "Transition-state theory from the free reactants over each saddle, with Eckart's tunnelling. That is in series with their meeting, as hard spheres 5 Å across, and with the products' parting, by detailed balance with such a meeting (or for a single product, with its falling apart at kT/h). They're forward rates, in the limit of high pressure, with any complex in a steady state. An error of 10 kJ/mol changes one eightfold at 300 °C. The shared entropies' error can be tenfold too, and isn't in the spread."}, "known_errors": ["Against measurements on small molecules, ωB97M-V missed three of our five marks. Its reaction enthalpies are off by 7 kJ/mol on average (8%) in 27 cases with no transition metal, which passed, and by 20 (24%) in 14 with one, which missed. Its 16 rates of abstraction are off threefold on average, which passed. Its 12 other rates are off twentyfold, and their changes between like cases by 106%, which missed. The worst are its only two of transition metals: Ti(NMe2)4 with NH3 is ten million times too slow, for no known reason, and Fe(CO)4 with H2, which changes spin, 20,000 times too fast. Its 20 activation energies are off by 7 kJ/mol (42%), which missed. In that order CCSD(T), which lacks that Ti case, is off by 6%, 16%, elevenfold, eightfold and 21%. Four more cases have no calculated rate. Nearly all the rates are of silanes and germanes, and none is of Mo, W, Ru, Rh or Ir, nor of an exchange between centres, a silylation, an addition to an oxo or a transfer of O.", "In 47 random cases with a rate, most of them small, a separate search from other random starts gave one over ten times higher in 1 (2%), by 300,000 times, and over ten times lower in 2.", "DFT refines only the potential's lowest saddle for a stage, unless that fails. ", "No site's model was checked against a measurement on a surface. So a small difference between two sites may be chance."], "molecules": {"HF": {"spin": "singlet", "reacting_bonds": ["H–F 0.93 Å, order 0.97"], "dipole_D": 1.9, "symmetry_number": 1}, "SiH(NH2)3": {"spin": "singlet", "reacting_bonds": ["Si–H 1.49 Å, order 0.95"], "charges_e": ["Si +0.42"], "dipole_D": 1.11, "symmetry_number": 1}, "H2": {"spin": "singlet", "reacting_bonds": ["H–H 0.76 Å, order 1.00"], "dipole_D": 0.0, "symmetry_number": 2}, "SiF(NH2)3": {"spin": "singlet", "reacting_bonds": ["Si–F 1.61 Å, order 1.09"], "charges_e": ["Si +0.50"], "dipole_D": 2.21, "symmetry_number": 1}}, "reaction_enthalpy_at_298_K_kJ_mol": {"ωB97M-V": -157.3, "PW6B95-D3(BJ)": -156.9, "PBE0-D3(BJ)": -148.2, "r²SCAN-D4": -164.8, "CCSD(T)": -155.7, "range": "16.6 kJ/mol, 11% of their mean size", "signs": "agree"}, "of_which_zero_point_kJ_mol": -12.2, "reaction_entropy_at_298_K_J_mol_K": -23.4, "ωB97M-V_reaction_free_energy_at_1_bar_kJ_mol": {"100 °C": -148.6, "200 °C": -146.5, "300 °C": -144.7, "400 °C": -143.0}, "paths": [{"whole_spin": "singlet", "tries": 324, "path": "The lowest found. A lower one may exist.", "stages": [{"saddle_between": "the reactants' complex and the products' complex, by descents in DFT", "imaginary_mode_cm-1": "880i", "enthalpy_over_the_free_reactants_at_298_K_kJ_mol": {"ωB97M-V": 76.1, "PW6B95-D3(BJ)": 74.5, "PBE0-D3(BJ)": 71.7, "r²SCAN-D4": 56.9, "CCSD(T)": 90.1, "range": "33.2 kJ/mol, 45% of their mean size", "signs": "agree"}, "of_which_zero_point_kJ_mol": 2.8, "entropy_at_298_K_J_mol_K": -155.3, "parting": ["H–F 1.22 Å, order 0.35", "Si–H 1.70 Å, order 0.47"], "forming": ["H–H 0.96 Å, order 0.47", "Si–F 2.05 Å, order 0.45"], "other_bonds_between_the_two": ["H–Si 1.81 Å, order 0.17"], "charge_on_the_first_reactants_atoms_e": -0.12, "structure_Å": "F 0.00 0.00 0.00; H -0.40 -0.48 1.05; N -0.90 -2.18 -0.96; H -1.15 -1.40 -1.54; H -1.10 -3.08 -1.36; Si 0.21 -2.01 0.31; H -0.53 -1.23 1.62; N 1.88 -1.69 0.32; H 2.55 -2.44 0.33; H 2.24 -0.80 0.02; N 0.16 -3.58 1.03; H 0.77 -3.80 1.81; H -0.72 -4.06 1.12"}]}], "rates": {"°C": [100, 200, 300, 400], "log10_rate_constant_cm3_per_molecule_and_s": {"ωB97M-V": [-24.9, -22.6, -21.1, -19.9], "PW6B95-D3(BJ)": [-24.7, -22.4, -20.9, -19.8], "PBE0-D3(BJ)": [-24.3, -22.1, -20.7, -19.6], "r²SCAN-D4": [-22.3, -20.5, -19.3, -18.4], "CCSD(T)": [-26.9, -24.2, -22.3, -21.0], "range": [4.6, 3.7, 3.0, 2.6]}, "ωB97M-V_log10_chance_per_collision": [-15.7, -13.4, -11.9, -10.8], "ωB97M-V_limited_at_300_°C_by": "a saddle", "ωB97M-V_tunnelling_factor_at_the_highest_saddle": [1.7, 1.4, 1.2, 1.2]}, "run_times": ["search over shapes, conformers and spins, with the learned potential OrbMol-v2, 4 runs (2 to 11 atoms): 12 to 51 s each on 4 vCPUs (AMD EPYC, Intel Xeon).", "ωB97X-D3(BJ) relaxations and vibrations, and single points in four functionals, in PySCF, 2 runs (2 atoms): 8 to 10 s each on 4 vCPUs (AMD EPYC).", "ωB97X-D3(BJ) relaxations and vibrations, and single points in four functionals, in PySCF, 2 runs (11 atoms): 147 to 194 s each on 8 vCPUs (AMD EPYC).", "search for a reaction's path, with the learned potential OrbMol-v2, 2 runs (13 atoms): 239 to 623 s each on 16 vCPUs (AMD EPYC, Intel Xeon).", "ωB97X-D3(BJ) saddle search and vibrations, and single points in four functionals, in PySCF (13 atoms): 735 s on 8 vCPUs (AMD EPYC).", "CCSD(T) in a triple-zeta basis, and MP2 in that and a quadruple-zeta one, in PySCF, 3 runs (11 to 13 atoms): 273 to 832 s each on 8 vCPUs (AMD EPYC, Intel Xeon).", "CCSD(T) in a triple-zeta basis, and MP2 in that and a quadruple-zeta one, in PySCF, 2 runs (2 atoms): 4 s each on 4 vCPUs (AMD EPYC)."]}